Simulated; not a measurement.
{"reaction": "SnCl2 + BH3 → SnHCl + BH2Cl", "what": "Exchange of ligands in the gas: Cl on Sn changes places with H on the B of BH3.", "about": "One reaction of two uncharged molecules in the gas. The first is a precursor for atomic layer or chemical vapour deposition, a fragment of one or the product of its earlier exchanges, and the other a co-reactant, etchant, by-product or radical that it may meet. Such reactions run where doses overlap, and are only analogues of those on a surface. The reaction was listed by rule, so the same pair may react faster in another way, and its molecules may never have been made. Each is taken as a monomer, though some, such as BH3 and many of Al's, dimerise. Formulas show which atoms are joined, and no multiple bonds.", "method": {"program": "PySCF 2.15.1, in Gaussian basis sets with density fitting. Elements beyond Kr have scalar-relativistic core potentials, and lighter ones no relativity.", "search": "The learned potential OrbMol-v2 searched each molecule's shapes, conformers and spins. It sought the path from random guesses with the bonds half made, and by drawing the free molecules together, and followed each saddle down on both sides. Isomers of one complex are taken to interconvert freely.", "structures": "The lowest few forms of each molecule and the lowest path's saddles were relaxed in ωB97X-D3(BJ), in def2-TZVP with def2-SVP on C and H. So were that path's intermediates, and the reactants' complex and the deepest one where the potential binds them by over 34 kJ/mol, in one whole spin. That functional also gave the harmonic vibrations (by finite differences), the dipoles, the Mayer bond orders and the Hirshfeld charges, whose free atoms are spherical, spin-restricted Hartree–Fock ones.", "energies": "Single points on those structures in def2-TZVPD, with no counterpoise correction. ωB97M-V is the main method, and each molecule has the spin that is lowest in it. Open shells are unrestricted, and so is a singlet saddle, pair's complex or molecule with a partly filled d shell, where ωB97X-D3(BJ) finds that lower. Those states were tested for stability only in that functional, from which the others start. The d⁰ molecules of Cr, Ru and Os were tested too, unless a doubt says otherwise, but are taken as open shells only where all four functionals prefer that by 8 kJ/mol or more, since exact exchange favours it. Other singlet molecules are restricted and untested. r²SCAN has no exact exchange, and usually puts barriers too low. Spin–orbit coupling is left out, but for the levels of free O, OH and halogen atoms, which are from separate first-order PBE0 runs in our DFT code.", "CCSD(T)": "On restricted Hartree–Fock orbitals with a frozen core, in def2-TZVPP, plus MP2's change on going to def2-QZVPP. It isn't extrapolated to a complete basis. Transition metals' outer s and p shells, and the d shells of Ga to Br and In to I, are correlated in these valence bases with no counterpoise correction, which overbinds their saddles and complexes (by up to 26 kJ/mol, or 39%, in a few tests in MP2).", "thermal_terms": "Ideal gases at 1 bar, of rigid rotors with unscaled harmonic vibrations, each in one conformer. The entropy of modes under about 100 cm⁻¹ is damped by Grimme's formula. All the methods share these terms.", "rates": "Transition-state theory from the free reactants over each saddle, with Eckart's tunnelling. That is in series with their meeting, as hard spheres 5 Å across, and with the products' parting, by detailed balance with such a meeting (or for a single product, with its falling apart at kT/h). They're forward rates, in the limit of high pressure, with any complex in a steady state. An error of 10 kJ/mol changes one eightfold at 300 °C. The shared entropies' error can be tenfold too, and isn't in the spread."}, "known_errors": ["Against measurements on small molecules, ωB97M-V missed three of our five marks. Its reaction enthalpies are off by 7 kJ/mol on average (8%) in 27 cases with no transition metal, which passed, and by 20 (24%) in 14 with one, which missed. Its 16 rates of abstraction are off threefold on average, which passed. Its 12 other rates are off twentyfold, and their changes between like cases by 106%, which missed. The worst are its only two of transition metals: Ti(NMe2)4 with NH3 is ten million times too slow, for no known reason, and Fe(CO)4 with H2, which changes spin, 20,000 times too fast. Its 20 activation energies are off by 7 kJ/mol (42%), which missed. In that order CCSD(T), which lacks that Ti case, is off by 6%, 16%, elevenfold, eightfold and 21%. Four more cases have no calculated rate. Nearly all the rates are of silanes and germanes, and none is of Mo, W, Ru, Rh or Ir, nor of an exchange between centres, a silylation, an addition to an oxo or a transfer of O.", "In 47 random cases with a rate, most of them small, a separate search from other random starts gave one over ten times higher in 1 (2%), by 300,000 times, and over ten times lower in 2.", "DFT refines only the potential's lowest saddle for a stage, unless that fails. "], "molecules": {"SnCl2": {"spin": "singlet", "reacting_bonds": ["Sn–Cl 2.35 Å, order 1.01"], "charges_e": ["Sn +0.49"], "dipole_D": 3.31, "symmetry_number": 2}, "BH3": {"spin": "singlet", "reacting_bonds": ["B–H 1.20 Å, order 0.98"], "charges_e": ["B +0.18"], "dipole_D": 0.0, "symmetry_number": 6}, "SnHCl": {"spin": "singlet", "reacting_bonds": ["Sn–H 1.77 Å, order 0.96"], "charges_e": ["Sn +0.39"], "dipole_D": 2.78, "symmetry_number": 1}, "BH2Cl": {"spin": "singlet", "reacting_bonds": ["B–Cl 1.74 Å, order 1.32"], "charges_e": ["B +0.17"], "dipole_D": 0.64, "symmetry_number": 2}}, "reaction_enthalpy_at_298_K_kJ_mol": {"ωB97M-V": 47.7, "PW6B95-D3(BJ)": 50.7, "PBE0-D3(BJ)": 47.3, "r²SCAN-D4": 51.3, "CCSD(T)": 50.8, "range": "4.0 kJ/mol, 8% of their mean size", "signs": "agree"}, "of_which_zero_point_kJ_mol": -1.9, "reaction_entropy_at_298_K_J_mol_K": 15.0, "ωB97M-V_reaction_free_energy_at_1_bar_kJ_mol": {"100 °C": 42.1, "200 °C": 40.6, "300 °C": 39.1, "400 °C": 37.5}, "paths": [{"whole_spin": "singlet", "tries": 64, "path": "The lowest found. A lower one may exist.", "stages": [{"no_barrier": "On the potential the free reactants can fall together into an intermediate with both the old and the new bonds with no barrier. ωB97X-D3(BJ) single points at 26 places on that approach, from +1 to -86 kJ/mol over those molecules in their lowest spins, show none over 4 kJ/mol, though one between two of them wouldn't show, and that functional and basis tend to bind more than ωB97M-V does."}, {"no_barrier": "On the potential the free products can fall together into an intermediate with both the old and the new bonds with no barrier. ωB97X-D3(BJ) single points at 26 places on that approach, from +0 to -151 kJ/mol over those molecules in their lowest spins, show none over 4 kJ/mol, though one between two of them wouldn't show, and that functional and basis tend to bind more than ωB97M-V does."}], "lowest_complexes_found": [{"what": "an intermediate with both the old and the new bonds", "enthalpy_over_the_free_reactants_at_298_K_kJ_mol": {"ωB97M-V": -74.5, "PW6B95-D3(BJ)": -83.2, "PBE0-D3(BJ)": -90.9, "r²SCAN-D4": -89.4, "range": "16.4 kJ/mol, 19% of their mean size", "signs": "agree"}, "entropy_at_298_K_J_mol_K": -137.8, "parting": ["Sn–Cl 2.51 Å, order 0.56", "B–H 1.29 Å, order 0.63"], "forming": ["Sn–H 2.02 Å, order 0.33", "B–Cl 1.97 Å, order 0.74"], "other_bonds_between_the_two": ["Sn–B 2.74 Å, order 0.17"], "charge_on_the_first_reactants_atoms_e": 0.21}]}], "rates": {"no_saddle": "The methods enter only by the reaction's free energy, so their agreement says nothing of the rate's error.", "°C": [100, 200, 300, 400], "log10_rate_constant_cm3_per_molecule_and_s": {"ωB97M-V": [-15.3, -13.9, -12.9, -12.2], "PW6B95-D3(BJ)": [-15.7, -14.2, -13.2, -12.5], "PBE0-D3(BJ)": [-15.3, -13.8, -12.9, -12.2], "r²SCAN-D4": [-15.8, -14.3, -13.2, -12.5], "CCSD(T)": [-15.8, -14.2, -13.2, -12.5], "range": [0.5, 0.5, 0.3, 0.3]}, "ωB97M-V_log10_chance_per_collision": [-6.1, -4.7, -3.8, -3.1], "ωB97M-V_limited_at_300_°C_by": "the products' parting, so this is only a ceiling, and the need to line up can make the real rate far lower"}, "run_times": ["search over shapes, conformers and spins, with the learned potential OrbMol-v2, 4 runs (3 to 4 atoms): 10 to 13 s each on 4 vCPUs (AMD EPYC).", "ωB97X-D3(BJ) relaxations and vibrations, and single points in four functionals, in PySCF, 4 runs (3 to 4 atoms): 14 to 57 s each on 4 vCPUs (AMD EPYC).", "search for a reaction's path, with the learned potential OrbMol-v2 (7 atoms): 108 s on 16 vCPUs (AMD EPYC).", "ωB97X-D3(BJ) single points along a path, in PySCF, 2 runs (7 atoms): 74 to 99 s each on 8 vCPUs (AMD EPYC).", "ωB97X-D3(BJ) relaxation of a complex, its vibrations, and single points in four functionals, in PySCF (7 atoms): 182 s on 8 vCPUs (Intel Xeon).", "CCSD(T) in a triple-zeta basis, and MP2 in that and a quadruple-zeta one, in PySCF, 4 runs (3 to 4 atoms): 5 to 56 s each on 4 vCPUs (AMD EPYC)."]}